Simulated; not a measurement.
{"material": "amorphous Si₇₅Sr₂₅ oxide", "family": "silicate, aluminate and oxynitride glasses", "design": {"Al": 0, "Mg": 0, "Sr": 25, "La": 0, "Y": 0, "Sc": 0, "Ta": 0, "Ti": 0, "nitrogen": 0}, "nominal_atomic_percent": {"Si": 27.27, "Sr": 9.09, "O": 63.64}, "method": "One small cell of this glass, which a learned potential quenched from the melt. r²SCAN in the DFT code relaxed the atoms without spin, in a cell whose volume the potential had set, and HSE06 was run on the result. A gap lies between a cell's highest filled and lowest empty levels at Γ, so tail and defect states count. The formation energy is from the elements' crystals and O₂ and N₂ molecules, with no correction. The quench is many orders of magnitude faster than any real melt's, and the glass has no hydrogen or pores, so a deposited film may be denser or lighter. This composition may crystallise or unmix when it is really melted.", "check_against_measurements": "None of these values has been checked against measurements.", "atoms_in_the_cell": {"O": 51, "Si": 22, "Sr": 7}, "shows_crystalline_order": false, "formation_energy_ev_per_atom": -3.012, "r2scan_gap_ev": 4.407, "hse06_gap_ev": 5.472, "relaxation": {"converged": true, "steps": 7, "energy_change_ev": -0.121, "largest_force_left_ev_per_angstrom": 0.039}, "structure_from_the_learned_potential": {"cubic_cell_side_angstrom": 10.647, "positions_angstrom": {"O": [[0.195, 4.788, 6.619], [10.162, 9.0, 10.502], [6.907, 8.473, 0.211], [9.869, 4.198, 1.064], [3.438, 9.265, 3.831], [1.995, 4.538, 8.495], [2.476, 1.159, 3.957], [10.054, 1.804, 0.164], [9.649, 5.359, 4.29], [8.321, 2.343, 8.804], [6.532, 3.651, 10.034], [5.751, 6.103, 0.052], [3.966, 4.135, 10.225], [2.381, 8.415, 6.079], [2.903, 2.045, 8.86], [4.444, 0.7, 7.244], [9.956, 0.275, 8.717], [3.063, 0.134, 1.654], [6.354, 1.47, 5.273], [10.176, 5.133, 9.22], [0.808, 8.837, 8.136], [3.91, 9.132, 10.421], [1.582, 10.51, 10.083], [6.968, 7.13, 8.571], [0.824, 2.416, 2.386], [9.37, 2.915, 5.178], [7.404, 1.597, 2.75], [1.567, 3.357, 0.103], [1.208, 3.716, 4.561], [1.882, 0.273, 7.011], [6.032, 2.653, 7.574], [4.931, 5.652, 7.591], [0.122, 2.734, 8.328], [6.588, 7.02, 3.393], [7.013, 0.173, 7.475], [0.226, 6.582, 0.683], [3.749, 5.907, 2.309], [5.013, 9.095, 6.107], [5.533, 4.048, 1.731], [9.906, 8.499, 2.359], [1.76, 8.59, 1.222], [3.335, 3.393, 3.109], [7.517, 4.741, 7.836], [4.254, 6.977, 4.895], [7.583, 10.045, 4.037], [2.96, 2.681, 6.294], [5.089, 0.467, 3.237], [10.564, 9.488, 5.741], [6.798, 6.418, 5.91], [8.339, 6.157, 0.096], [5.34, 4.802, 4.217]], "Si": [[7.063, 7.015, 10.23], [5.957, 1.188, 6.848], [1.232, 9.447, 6.646], [0.295, 2.943, 0.974], [6.469, 5.961, 7.474], [7.084, 3.354, 8.546], [3.51, 0.142, 3.215], [0.4, 4.332, 8.137], [6.614, 0.685, 3.824], [2.988, 1.475, 7.294], [9.77, 1.814, 9.195], [0.334, 9.791, 9.333], [2.625, 9.767, 0.454], [5.408, 4.501, 0.161], [0.202, 8.141, 1.131], [9.816, 5.539, 0.097], [10.345, 4.183, 5.126], [1.955, 2.666, 3.565], [4.392, 4.581, 2.824], [2.673, 3.468, 9.568], [3.813, 8.536, 5.284], [5.774, 6.385, 4.605]], "Sr": [[7.844, 3.872, 3.258], [9.006, 0.669, 6.045], [4.816, 7.899, 1.768], [8.331, 10.156, 1.496], [5.404, 9.227, 8.46], [8.915, 7.788, 4.442], [3.084, 4.986, 6.19]]}}, "structure_relaxed_by_dft": {"cubic_cell_side_angstrom": 10.647, "positions_angstrom": {"O": [[0.22, 4.805, 6.616], [10.154, 9.038, 10.496], [6.887, 8.446, 0.198], [9.933, 4.237, 1.043], [3.414, 9.288, 3.872], [2.026, 4.535, 8.483], [2.451, 1.17, 3.968], [10.071, 1.838, 0.159], [9.596, 5.329, 4.33], [8.337, 2.35, 8.808], [6.541, 3.631, 10.031], [5.768, 6.077, 0.044], [3.99, 4.125, 10.209], [2.427, 8.433, 6.141], [2.945, 2.051, 8.824], [4.445, 0.7, 7.197], [9.972, 0.308, 8.712], [3.069, 0.139, 1.678], [6.407, 1.449, 5.282], [10.204, 5.166, 9.197], [0.831, 8.866, 8.159], [3.901, 9.174, 10.416], [1.581, 10.554, 10.102], [6.945, 7.114, 8.553], [0.817, 2.425, 2.377], [9.382, 2.883, 5.261], [7.399, 1.577, 2.778], [1.604, 3.349, 0.086], [1.177, 3.722, 4.53], [1.885, 0.294, 6.996], [6.051, 2.631, 7.566], [4.925, 5.602, 7.618], [0.153, 2.755, 8.331], [6.563, 7.018, 3.393], [7.014, 0.146, 7.485], [0.232, 6.624, 0.666], [3.728, 5.907, 2.272], [5.075, 9.071, 6.077], [5.524, 4.04, 1.739], [9.872, 8.502, 2.345], [1.735, 8.636, 1.219], [3.318, 3.399, 3.095], [7.518, 4.727, 7.818], [4.226, 6.983, 4.879], [7.549, 9.995, 4.007], [2.952, 2.7, 6.27], [5.077, 0.457, 3.272], [10.584, 9.463, 5.752], [6.759, 6.385, 5.902], [8.351, 6.155, 0.066], [5.297, 4.807, 4.215]], "Si": [[7.06, 6.999, 10.206], [5.972, 1.161, 6.85], [1.249, 9.452, 6.658], [0.324, 2.968, 0.959], [6.448, 5.93, 7.466], [7.091, 3.346, 8.539], [3.492, 0.149, 3.241], [0.436, 4.345, 8.133], [6.607, 0.654, 3.836], [3.002, 1.487, 7.252], [9.793, 1.843, 9.195], [0.346, 9.828, 9.343], [2.626, 9.798, 0.461], [5.424, 4.482, 0.168], [0.184, 8.177, 1.127], [9.844, 5.561, 0.076], [10.334, 4.166, 5.146], [1.95, 2.677, 3.563], [4.372, 4.594, 2.804], [2.7, 3.46, 9.548], [3.834, 8.544, 5.302], [5.741, 6.395, 4.592]], "Sr": [[7.731, 3.816, 3.508], [8.99, 0.604, 6.011], [4.805, 7.885, 1.751], [8.29, 10.158, 1.51], [5.376, 9.212, 8.443], [8.883, 7.744, 4.418], [3.104, 4.997, 6.19]]}}, "run_times": ["a learned potential's quench at 7 K/ps in LAMMPS, 4 melts to a run, 4 runs (399 to 401 atoms): 3,678 to 4,026 s each on 4 vCPUs (AMD EPYC).", "a learned potential's quench of 6 small cells in LAMMPS (80 atoms): 277 s on 4 vCPUs (AMD EPYC).", "r²SCAN relaxation, 6 runs (80 to 82 atoms): 20 to 71 s each on 16 vCPUs (AMD EPYC, Intel Xeon).", "r²SCAN single point, 6 runs (80 to 82 atoms): 4 to 12 s each on 16 vCPUs (AMD EPYC).", "HSE06 single point, 6 runs (80 to 82 atoms): 11 to 41 s each on 16 vCPUs (AMD EPYC, Intel Xeon)."]}